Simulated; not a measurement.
{"property": "ideal shear strength", "host": "LiF", "host_structure": "rock-salt", "load": "shear on (0 0 1) along [1 1 0]", "series": ["Ideal strengths of rock-salt LiF", "The ideal strength of rock-salt crystals in shear on (0 0 1) along [1 1 0]"], "definition": "The crystal's (0 0 1) planes, whose normal is z, are sheared evenly towards [1 1 0], which is x, with its atoms and the other five stresses relaxed. The ideal strength is the first peak of the true stress against the engineering strain, along a path that keeps the cell's periodicity and the symmetry that the load leaves. It is an upper bound for a crystal with no defects, and real ones usually fail far below it.", "method": "r²SCAN, PBEsol and RPBE each relaxed the crystal and followed its own path, in VASP 6.6.1 (a patched build), in a cell of 2 atoms with 1,000 k-points and Gaussian smearing of 0.07 eV. All values are from plane waves to 600 eV and the PAW datasets Li_sv_GW and F_GW_new. Stresses were corrected for the basis's Pulay stress. An optimiser of ours relaxed whatever the load's symmetry leaves free, until what was left should change the stress by about 1% or 0.02 GPa, though a point, even the peak, can be some 6% high where the crystal is about to give way. The highest point was then nudged, within that symmetry, and relaxed again more tightly. A fall of under 2% or 0.03 GPa isn't counted as a peak. The peak is the highest calculated point, so its strain can be off by half a step, and its stress can be about 2% low. HSE06 is a single point at r²SCAN's peak, on 343 k-points. Its stress is the slope of its energy along that path, with r²SCAN's change to the finer mesh added, so it only estimates its own peak. The runs had no spin. r²SCAN's path was tested near its highest stress, and further back if it was unstable there. The test took the phonons by finite displacements (Phonopy), at the 16 wavevectors of a supercell of 32 atoms with 27 k-points, and long waves in every direction from the elastic constants under that stress. It misses instabilities at other wavevectors, and any that has healed by that strain. Wavevectors are in the conventional cell's reciprocal vectors. Gaps are those on the k-mesh. There is no spin–orbit coupling, zero-point motion or temperature.", "known_errors": "On the cases calculated so far, the main method missed its check against published measurements, most of them taken from abstracts or at second hand: a crystal's lowest limit in shear differed from the stress at an indenter's first pop-in by 38% (1.9 GPa) at the median of 22 crystals, and was the higher in 12, and the order was right in 83% of the pairs whose measurements differ by over 30%. In a sample of cases, a finer k-mesh with less smearing moved most peaks by under 1%, but several metals' by up to 7%. Where a curve pauses, the mesh can also decide whether that pause counts as the first peak, and so change the value severalfold. Single points in a second code, our DFT code, on the same structures gave most peak stresses within 2%, and all over 1 GPa within 6%. Where PBEsol's peak was estimated in the same way as HSE06's, as a test, it missed that functional's own by 1% at the median, but by over 10% in a few cases.", "peak_stress_GPa": {"r2SCAN": 10.6, "PBEsol": 9.43, "RPBE": 7.12, "HSE06": 9.65}, "agreement": "The methods span 3.48 GPa, or 38% of their mean size.", "strain_at_the_peak_percent": {"r2SCAN": 23.3, "PBEsol": 22.6, "RPBE": 17.5}, "how_the_path_ends": {"r2SCAN, PBEsol and RPBE": "The stress passes through a smooth peak."}, "earlier_instability": "In r²SCAN no tested phonon or long wave is clearly unstable at a strain of 21.0%, where the stress is 99% of its highest.", "peak_stress_over_modulus_under_this_load_r2SCAN": 0.152, "unstrained_crystal": {"space_group": "Fm-3m (225)", "conventional_cell_to_which_the_indices_refer": {"r2SCAN": {"a_ang": 3.989}, "PBEsol": {"a_ang": 4.008}, "RPBE": {"a_ang": 4.152}}, "modulus_under_this_load_from_the_elastic_constants_r2SCAN_GPa": 70, "the_same_from_a_parabola_through_the_path's_first_three_points_r2SCAN_GPa": 72, "structure_r2SCAN": {"cell_ang": [[1.41, 1.41, 1.995], [1.41, -1.41, 1.995], [2.821, 0.0, 0.0]], "atoms_ang": ["Li 0.000 0.000 0.000", "F 2.821 0.000 1.995"]}}, "path_r2SCAN": {"columns": ["strain_percent", "stress_GPa", "energy_meV_per_atom", "volume_change_percent", "strain_along_z_percent", "the_Li–F_bond_that_stretches_most_ang", "gap_eV"], "rows": ["0.0 | 0.0 | 0.0 | 0.0 | 0.0 | 1.995 | 10.31", "1.4 | 0.98 | 0.4 | 0.0 | 0.0 | 1.995 | 10.28", "3.5 | 2.35 | 2.1 | -0.1 | 0.1 | 1.998 | 10.21", "7.0 | 4.6 | 8.1 | 0.0 | 0.4 | 2.008 | 10.09", "10.5 | 6.68 | 18.0 | 0.1 | 1.0 | 2.026 | 9.96", "14.0 | 8.38 | 31.3 | 0.3 | 1.8 | 2.05 | 9.82", "17.5 | 9.81 | 47.4 | 0.7 | 3.0 | 2.084 | 9.66", "21.0 | 10.5 | 65.4 | 1.4 | 4.7 | 2.13 | 9.5", "23.3 | 10.6 | 77.7 | 2.2 | 6.4 | 2.172 | 9.38", "24.5 | 10.6 | 84.1 | 2.6 | 7.2 | 2.193 | 9.32", "26.2 | 10.4 | 93.3 | 3.3 | 8.6 | 2.228 | 9.23", "28.0 | 10.0 | 102.1 | 4.2 | 10.3 | 2.27 | 9.13"]}, "tests_of_stability_r2SCAN": {"columns": ["strain_percent", "lowest_phonon", "stiffness_of_the_softest_long_wave_GPa"], "rows": ["21.0 | 3.27 THz at q = (0, 0, 1) | 6.8"]}, "path_PBEsol_strain_percent_and_stress_GPa": "0.0 0.0; 1.4 0.87; 3.5 2.15; 7.0 4.2; 10.5 6.06; 14.0 7.62; 17.5 8.77; 21.0 9.37; 22.6 9.43; 24.5 9.34; 28.0 8.66", "path_RPBE_strain_percent_and_stress_GPa": "0.0 0.0; 1.4 0.8; 3.5 1.97; 7.0 3.84; 10.5 5.44; 14.0 6.63; 15.8 6.96; 17.5 7.12; 19.2 7.06; 21.0 6.58", "at_the_highest_stress_r2SCAN": {"space_group": "C2/m (12)", "stresses_xx_yy_zz_yz_xz_xy_GPa_tension_positive": [0.0, -0.03, 0.0, 0.0, 10.6, 0.0], "bonds_in_the_cell_with_their_lengths_unstrained_and_here_ang": ["2 Li–F: 1.99 to 2.17", "4 Li–F: 1.99 to 1.96"], "structure": {"cell_ang": [[1.816, 1.415, 2.122], [1.816, -1.415, 2.122], [2.702, 0.0, 0.0]], "atoms_ang": ["Li 0.000 0.000 0.000", "F 3.166 0.000 2.122"]}}, "gaps_there_on_HSE06's_mesh_eV": {"HSE06": 10.72, "r2SCAN": 9.38}, "run_times": ["r²SCAN relaxation of the crystal, in VASP (2 atoms): 60 s on 16 vCPUs (AMD EPYC).", "r²SCAN relaxations along the path, in VASP (2 atoms): 499 s on 16 vCPUs (AMD EPYC).", "HSE06 single point at the peak, in VASP (2 atoms): 130 s on 32 vCPUs (Intel Xeon).", "r²SCAN single point at the peak, in VASP (2 atoms): 24 s on 16 vCPUs (AMD EPYC).", "r²SCAN phonons and stiffness of the unstrained crystal, in VASP (32 atoms): 266 s on 32 vCPUs (Intel Xeon).", "r²SCAN phonons and stiffness of the strained crystal, in VASP (32 atoms): 573 s on 32 vCPUs (AMD EPYC).", "PBEsol relaxation of the crystal, in VASP (2 atoms): 10 s on 16 vCPUs (AMD EPYC).", "PBEsol relaxations along the path, in VASP (2 atoms): 104 s on 16 vCPUs (Intel Xeon).", "RPBE relaxation of the crystal, in VASP (2 atoms): 12 s on 16 vCPUs (AMD EPYC).", "RPBE relaxations along the path, in VASP (2 atoms): 130 s on 16 vCPUs (AMD EPYC)."]}